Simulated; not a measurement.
{"property": "wetting of a surface by a metal: the energies of its first pseudomorphic layers", "metal": "Cu", "substrate": "Al(100)", "series": ["Whole layers on Al(100), by the metal", "Whole layers of Cu, by the substrate"], "slab": "The slab was cut from the bulk crystal, and its lowest 2 atoms are held. Its cell has 9 atoms.", "method": "Plane-wave PAW DFT, with a dipole correction, a 17×17 k-mesh and 0.15 eV of Gaussian smearing, from which the energies are extrapolated to none. r²SCAN+rVV10 (cutoff 450 eV) chose the structures. PBEsol (420 eV), rev-vdW-DF2 (420 eV) and RPBE (420 eV) relaxed those again wherever they give a value, with no wider search. Each of these has its own lattice constant. In the DFT code each final energy had a search for lower electronic states with collinear spins, which doesn't try every magnetic order. There is no spin–orbit, zero-point or thermal term, and no vibrations were calculated. The free atom is in each method's lowest state, which needn't be the real atom's.", "search": "Each layer has one atom in the face's smallest cell. It was relaxed from each deep hollow of the best stack so far. Each method then relaxed the best again from a shifted start with no symmetry, while the other places may be saddles. The buried layer began as the first, with its atom and the substrate's top one swapped. The face's smallest cell allows nothing with a longer period, such as a slightly denser or looser layer, a dislocation, a ripple, or an alloy or antiferromagnetic order within a layer, any of which could lie lower. The clean face is unreconstructed too, which favours wetting where the real one reconstructs.", "definitions": "A layer's energy is the best stack's with it less the best without it, for each atom, over the unstrained bulk metal. If the first is negative, a whole layer is lower than large islands on this bare surface, so the metal wets it in equilibrium. If it's positive, this pseudomorphic layer alone doesn't wet.", "known_errors": "This method missed our own mark against measurements. In r²SCAN+rVV10 the first layer's sign gave the observed growth in 29 of 35 pairs, and wrongly said 'wets' in 1 and 'does not wet' in 5, while guessing that metals alone are wetted gets 29. Most of the latter misses are cobalt's. Real growth needn't be in equilibrium, and no nitride or carbide was among those pairs. On twelve of their own faces, metals' layers, which should be zero, were within 0.04 eV of it (about 1% of their cohesive energies). The smallest cell can hold a layer that isn't stable. Growing a stack layer by layer can miss a lower one. ", "layers'_energies_over_the_bulk_metal_eV": {"layer 1": {"r²SCAN+rVV10": 0.1, "PBEsol": 0.09, "rev-vdW-DF2": 0.09, "RPBE": -0.05}, "layer 2": {"r²SCAN+rVV10": 0.17, "PBEsol": 0.15, "rev-vdW-DF2": 0.13, "RPBE": 0.11}, "layer 3": {"r²SCAN+rVV10": 0.02, "PBEsol": 0.04, "rev-vdW-DF2": 0.03, "RPBE": 0.02}}, "agreement_on_the_sign": {"layer 1": "the methods disagree", "layer 2": "all 4 methods agree", "layer 3": "too close to tell, as a value is within 0.04 eV of zero"}, "first_layer's_change_of_the_surface_energy_J_per_m2": {"r²SCAN+rVV10": 0.21, "PBEsol": 0.18, "rev-vdW-DF2": 0.17, "RPBE": -0.1}, "first_layer's_binding_against_free_atoms_eV": {"r²SCAN+rVV10": 4.03, "PBEsol": 3.99, "rev-vdW-DF2": 3.51, "RPBE": 3.09}, "first_layer_buried_under_the_substrate's_top_layer_over_lying_on_it_eV": {"r²SCAN+rVV10": -0.36, "PBEsol": -0.38, "rev-vdW-DF2": -0.35, "RPBE": -0.22}, "free_atom's_unpaired_electrons": {"r²SCAN+rVV10": 1.0, "PBEsol": 1.0, "rev-vdW-DF2": 1.0, "RPBE": 1.0}, "bulk_metal_cohesive_energy_eV": {"r²SCAN+rVV10": 4.14, "PBEsol": 4.08, "rev-vdW-DF2": 3.6, "RPBE": 3.04}, "in_r²SCAN+rVV10": {"surface_cell_ang": [[2.821, 0.0], [0.0, 2.821]], "bulk_metal": "fcc, with a = 3.561 Å", "principal_strains_of_the_layers_percent": {"against its own fcc (100)": [12.0, 12.0], "against bcc (100) at the same volume per atom": [-0.2, -0.2]}, "clean_slab": {"work_function_eV": 4.38}, "with 1 layer": {"neighbours_beneath_from_the_first_layer_up": ["4 Al at 2.49 Å, and straight above Al at a depth of 3.51 Å"], "Hirshfeld_moments_from_the_first_layer_up_muB": [0.0], "top_layer's_d_band_centre_within_-10_to_8_eV_of_the_Fermi_level_eV": -3.15, "work_function_eV": 4.33, "atoms_ang": ["Al 0.000 0.000 2.000", "Al 1.410 1.410 3.995", "Al 0.000 0.000 5.993", "Al 1.410 1.410 7.981", "Al 0.000 0.000 9.978", "Al 1.410 1.410 11.977", "Al 0.000 0.000 13.972", "Al 1.410 1.410 15.986", "Al 0.000 0.000 18.007", "Cu 1.410 1.410 19.500"]}, "with 2 layers": {"neighbours_beneath_from_the_first_layer_up": ["4 Al at 2.55 Å, and straight above Al at a depth of 3.63 Å", "4 Cu at 2.45 Å, and straight above Al at a depth of 3.00 Å"], "Hirshfeld_moments_from_the_first_layer_up_muB": [0.0, 0.0], "top_layer's_d_band_centre_within_-10_to_8_eV_of_the_Fermi_level_eV": -2.33, "work_function_eV": 4.38, "atoms_ang": ["Al 0.000 0.000 2.000", "Al 1.410 1.410 3.995", "Al 0.000 0.000 5.998", "Al 1.410 1.410 7.990", "Al 0.000 0.000 9.994", "Al 1.410 1.410 11.995", "Al 0.000 0.000 13.982", "Al 1.410 1.410 15.991", "Al 0.000 0.000 18.032", "Cu 1.410 1.410 19.620", "Cu 2.821 2.821 21.035"]}, "with 3 layers": {"neighbours_beneath_from_the_first_layer_up": ["4 Al at 2.53 Å, and straight above Al at a depth of 3.58 Å", "4 Cu at 2.50 Å, and straight above Al at a depth of 3.05 Å", "4 Cu at 2.42 Å, and straight above Cu at a depth of 2.88 Å"], "Hirshfeld_moments_from_the_first_layer_up_muB": [0.0, 0.0, 0.0], "top_layer's_d_band_centre_within_-10_to_8_eV_of_the_Fermi_level_eV": -2.31, "work_function_eV": 4.48, "atoms_ang": ["Al 0.000 0.000 2.000", "Al 1.410 1.410 3.995", "Al 0.000 0.000 5.990", "Al 1.410 1.410 7.971", "Al 0.000 0.000 9.964", "Al 1.410 1.410 11.951", "Al 0.000 0.000 13.932", "Al 1.410 1.410 15.940", "Al 0.000 0.000 17.967", "Cu 1.410 1.410 19.515", "Cu 2.821 2.821 21.019", "Cu 4.232 4.232 22.398"]}, "with the buried layer": {"top_atoms_ang": ["Al 0.000 0.000 13.954", "Al 1.410 1.410 15.981", "Cu 0.000 0.000 17.597", "Al 1.410 1.410 19.269"]}}, "run_times": ["r²SCAN+rVV10 relaxation of a bulk metal in the DFT code, 2 runs (1 atoms): 7 to 8 s each on 8 vCPUs (AMD EPYC).", "r²SCAN+rVV10 relaxation of a clean slab (9 atoms): 28 s on 16 vCPUs (AMD EPYC).", "r²SCAN+rVV10 relaxation of whole layers, with the search for lower states, in the DFT code, 4 runs (10 to 12 atoms): 56 to 80 s each on 8 vCPUs (AMD EPYC).", "r²SCAN+rVV10 relaxation of whole layers from a shifted start, with no symmetry, in the DFT code, 8 runs (10 to 12 atoms): 31 to 54 s each on 8 vCPUs (AMD EPYC, Intel Xeon).", "PBEsol relaxation of a bulk metal in the DFT code, 2 runs (1 atoms): 5 to 7 s each on 8 vCPUs (AMD EPYC).", "PBEsol relaxation of a clean slab (9 atoms): 7 s on 16 vCPUs (AMD EPYC).", "PBEsol relaxation of whole layers, with the search for lower states, in the DFT code, 4 runs (10 to 12 atoms): 23 to 39 s each on 8 vCPUs (AMD EPYC).", "PBEsol relaxation of whole layers from a shifted start, with no symmetry, in the DFT code, 4 runs (10 to 12 atoms): 20 to 40 s each on 8 vCPUs (AMD EPYC).", "rev-vdW-DF2 relaxation of a bulk metal in the DFT code, 2 runs (1 atoms): 6 to 8 s each on 8 vCPUs (AMD EPYC).", "rev-vdW-DF2 relaxation of a clean slab (9 atoms): 8 s on 16 vCPUs (AMD EPYC).", "rev-vdW-DF2 relaxation of whole layers, with the search for lower states, in the DFT code, 4 runs (10 to 12 atoms): 30 to 51 s each on 8 vCPUs (AMD EPYC).", "rev-vdW-DF2 relaxation of whole layers from a shifted start, with no symmetry, in the DFT code, 4 runs (10 to 12 atoms): 25 to 50 s each on 8 vCPUs (AMD EPYC, Intel Xeon).", "RPBE relaxation of a bulk metal in the DFT code, 2 runs (1 atoms): 6 s each on 8 vCPUs (AMD EPYC).", "RPBE relaxation of a clean slab (9 atoms): 6 s on 16 vCPUs (AMD EPYC).", "RPBE relaxation of whole layers, with the search for lower states, in the DFT code, 4 runs (10 to 12 atoms): 22 to 45 s each on 8 vCPUs (AMD EPYC).", "RPBE relaxation of whole layers from a shifted start, with no symmetry, in the DFT code, 4 runs (10 to 12 atoms): 22 to 49 s each on 8 vCPUs (AMD EPYC).", "r²SCAN+rVV10 single point of a clean slab, with the search for lower states, in the DFT code (9 atoms): 28 s on 16 vCPUs (AMD EPYC).", "r²SCAN+rVV10 states of a free atom in the DFT code (1 atoms): 31 s on 8 vCPUs (AMD EPYC).", "PBEsol single point of a clean slab, with the search for lower states, in the DFT code (9 atoms): 17 s on 16 vCPUs (AMD EPYC).", "PBEsol states of a free atom in the DFT code (1 atoms): 11 s on 8 vCPUs (AMD EPYC).", "rev-vdW-DF2 single point of a clean slab, with the search for lower states, in the DFT code (9 atoms): 21 s on 16 vCPUs (AMD EPYC).", "rev-vdW-DF2 states of a free atom in the DFT code (1 atoms): 23 s on 8 vCPUs (AMD EPYC).", "RPBE single point of a clean slab, with the search for lower states, in the DFT code (9 atoms): 20 s on 16 vCPUs (AMD EPYC).", "RPBE states of a free atom in the DFT code (1 atoms): 11 s on 8 vCPUs (AMD EPYC)."]}